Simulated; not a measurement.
{"material": "amorphous Si₈₉Al₁₁ oxide", "family": "silicate, aluminate and oxynitride glasses", "design": {"Al": 11, "Mg": 0, "Sr": 0, "La": 0, "Y": 0, "Sc": 0, "Ta": 0, "Ti": 0, "nitrogen": 0}, "nominal_atomic_percent": {"Si": 30.22, "Al": 3.73, "O": 66.04}, "method": "One small cell of this glass, which a learned potential quenched from the melt. r²SCAN in the DFT code relaxed the atoms without spin, in a cell whose volume the potential had set, and HSE06 was run on the result. A gap lies between a cell's highest filled and lowest empty levels at Γ, so tail and defect states count. The formation energy is from the elements' crystals and O₂ and N₂ molecules, with no correction. The quench is many orders of magnitude faster than any real melt's, and the glass has no hydrogen or pores, so a deposited film may be denser or lighter. This composition may crystallise or unmix when it is really melted.", "check_against_measurements": "None of these values has been checked against measurements.", "atoms_in_the_cell": {"Al": 2, "O": 53, "Si": 25}, "shows_crystalline_order": false, "formation_energy_ev_per_atom": -2.916, "r2scan_gap_ev": 5.385, "hse06_gap_ev": 6.492, "relaxation": {"converged": true, "steps": 6, "energy_change_ev": -0.075, "largest_force_left_ev_per_angstrom": 0.026}, "structure_from_the_learned_potential": {"cubic_cell_side_angstrom": 10.656, "positions_angstrom": {"Al": [[4.834, 3.533, 0.589], [3.736, 7.406, 7.017]], "O": [[8.574, 9.273, 7.553], [6.287, 1.241, 0.533], [9.925, 2.782, 0.137], [9.365, 1.075, 4.953], [8.66, 8.034, 10.322], [9.977, 10.538, 0.668], [4.579, 10.364, 9.885], [2.089, 7.118, 6.563], [5.819, 9.911, 5.743], [9.674, 4.23, 8.771], [3.713, 8.849, 7.923], [5.115, 3.948, 3.979], [6.29, 9.393, 0.969], [2.624, 8.557, 3.729], [7.364, 2.908, 5.167], [5.023, 1.797, 5.402], [4.985, 4.341, 9.724], [9.654, 9.117, 5.197], [3.158, 5.781, 3.99], [7.453, 7.757, 5.809], [1.002, 6.978, 8.99], [4.7, 6.23, 7.823], [0.255, 8.003, 0.698], [6.315, 1.631, 3.157], [7.027, 6.945, 1.391], [9.938, 0.446, 8.779], [2.041, 0.136, 8.814], [9.616, 3.26, 6.364], [4.072, 4.912, 1.694], [2.949, 0.5, 2.679], [2.373, 6.769, 0.786], [6.89, 6.294, 9.356], [4.424, 7.346, 2.407], [6.415, 3.515, 1.386], [6.464, 8.577, 3.511], [9.999, 7.129, 6.874], [8.662, 8.861, 2.103], [4.695, 6.805, 10.446], [4.689, 7.607, 5.201], [0.876, 10.483, 4.034], [8.008, 1.253, 7.196], [7.274, 10.516, 9.338], [0.866, 2.393, 7.967], [0.871, 1.756, 1.757], [0.495, 5.209, 0.168], [4.283, 0.65, 7.495], [3.496, 2.413, 0.898], [8.595, 1.712, 1.91], [8.661, 5.28, 0.284], [2.652, 3.194, 3.183], [3.3, 10.505, 5.203], [0.598, 0.111, 6.582], [0.848, 4.963, 7.173]], "Si": [[9.839, 4.334, 10.373], [4.616, 0.362, 5.96], [2.475, 1.955, 2.063], [2.448, 10.18, 3.88], [9.58, 8.936, 0.748], [5.309, 5.849, 9.253], [10.033, 1.482, 1.132], [5.965, 2.604, 4.402], [10.606, 3.69, 7.563], [3.721, 4.41, 3.291], [10.436, 10.532, 5.196], [0.996, 6.751, 10.606], [7.08, 8.453, 2.019], [3.607, 10.294, 8.575], [8.435, 0.06, 8.238], [3.902, 6.504, 1.125], [8.565, 2.12, 5.918], [6.192, 8.481, 5.082], [0.728, 0.763, 8.066], [7.817, 6.633, 10.639], [6.084, 10.49, 10.456], [0.818, 6.584, 7.387], [3.662, 7.337, 3.852], [8.933, 8.258, 6.369], [7.002, 2.059, 1.737]]}}, "structure_relaxed_by_dft": {"cubic_cell_side_angstrom": 10.656, "positions_angstrom": {"Al": [[4.865, 3.506, 0.573], [3.706, 7.402, 7.075]], "O": [[8.574, 9.278, 7.57], [6.266, 1.273, 0.538], [9.945, 2.769, 0.112], [9.327, 1.067, 4.935], [8.676, 8.028, 10.338], [9.994, 10.531, 0.651], [4.574, 10.392, 9.89], [2.071, 7.131, 6.591], [5.812, 9.908, 5.734], [9.662, 4.242, 8.764], [3.718, 8.867, 7.936], [5.115, 3.935, 3.971], [6.31, 9.399, 0.96], [2.612, 8.548, 3.727], [7.34, 2.903, 5.194], [4.981, 1.769, 5.335], [5.01, 4.321, 9.711], [9.64, 9.114, 5.207], [3.174, 5.783, 3.987], [7.444, 7.764, 5.818], [0.985, 6.965, 8.994], [4.7, 6.222, 7.825], [0.27, 7.992, 0.725], [6.347, 1.654, 3.147], [7.05, 6.952, 1.392], [9.935, 0.468, 8.783], [2.05, 0.163, 8.789], [9.611, 3.234, 6.367], [4.084, 4.9, 1.687], [2.96, 0.513, 2.733], [2.378, 6.736, 0.76], [6.897, 6.295, 9.351], [4.399, 7.356, 2.387], [6.445, 3.536, 1.377], [6.488, 8.591, 3.503], [9.979, 7.132, 6.887], [8.677, 8.882, 2.105], [4.706, 6.785, 10.443], [4.692, 7.619, 5.178], [0.858, 10.475, 4.036], [7.998, 1.236, 7.189], [7.277, 10.53, 9.354], [0.86, 2.413, 7.984], [0.882, 1.739, 1.762], [0.488, 5.195, 0.165], [4.316, 0.672, 7.501], [3.526, 2.384, 0.912], [8.612, 1.711, 1.897], [8.653, 5.269, 0.279], [2.653, 3.203, 3.18], [3.264, 10.464, 5.254], [0.558, 0.15, 6.582], [0.831, 4.962, 7.15]], "Si": [[9.838, 4.332, 10.363], [4.608, 0.354, 5.958], [2.49, 1.952, 2.071], [2.434, 10.172, 3.904], [9.599, 8.925, 0.757], [5.326, 5.832, 9.249], [10.045, 1.479, 1.118], [5.963, 2.597, 4.395], [10.59, 3.69, 7.562], [3.728, 4.408, 3.282], [10.406, 10.538, 5.199], [0.984, 6.734, 10.609], [7.101, 8.458, 2.009], [3.617, 10.322, 8.568], [8.434, 0.071, 8.246], [3.905, 6.485, 1.111], [8.549, 2.109, 5.92], [6.193, 8.483, 5.074], [0.722, 0.789, 8.066], [7.822, 6.629, 10.635], [6.084, 10.512, 10.465], [0.794, 6.575, 7.395], [3.667, 7.338, 3.836], [8.925, 8.261, 6.384], [7.023, 2.082, 1.729]]}}, "run_times": ["a learned potential's quench at 7 K/ps in LAMMPS, 4 melts to a run, 4 runs (398 to 400 atoms): 3,912 to 3,989 s each on 4 vCPUs (AMD EPYC).", "a learned potential's quench of 6 small cells in LAMMPS (80 atoms): 227 s on 4 vCPUs (AMD EPYC).", "r²SCAN relaxation, 6 runs (80 to 82 atoms): 12 to 75 s each on 16 vCPUs (AMD EPYC).", "r²SCAN single point, 6 runs (80 to 82 atoms): 7 to 20 s each on 16 vCPUs (AMD EPYC, Intel Xeon).", "HSE06 single point, 6 runs (80 to 82 atoms): 15 to 40 s each on 16 vCPUs (AMD EPYC, Intel Xeon)."]}